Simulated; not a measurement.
{"property": "binding of a point defect to a dislocation", "host": "Ru", "host_structure": "hcp", "dislocation": "basal ⟨a⟩ edge dislocation", "burgers_vector": "1/3⟨11-20⟩, 2.69 Å long", "line": "⟨1-100⟩", "glide_plane": "(0001)", "defect": "V in place of Ru", "series": ["Substitutes for Ru, and its vacancy, at the basal ⟨a⟩ edge dislocation in Ru, by defect", "V in place of Ru at the dislocations of Ru, by dislocation", "Substitutional V at the basal ⟨a⟩ edge dislocation in hcp elements, by host"], "definition": "The defect's energy in the perfect crystal less that at its best place found at the core, each over the same cell without it, so that a positive value means attraction. The defect is defined by the atoms added and removed, and may take any shape.", "cell": "A periodic cell of 744 atoms, 9.3 Å long along the line, has two straight dislocations of opposite sign. Each lies 23 Å from the nearest other, and the cell was strained to cancel its mean normal stresses across the line, which leaves shear stresses of up to 1.7 GPa. Like dislocations repeat every 42 Å on a glide plane, which makes a split or spread core narrower than a lone one. One dislocation takes the defect.", "method": "Plane-wave PAW DFT in our DFT code, at 0 K, with no vibrations or spin–orbit coupling. Every run has a cutoff of 330 eV (the middle of its fade, and below the program's default for many elements), with our DFT code's larger frozen core for Ru, and Gaussian smearing of 0.25 eV. PBEsol relaxed the structures, at its own lattice. The values in r²SCAN and RPBE are single points on those, scaled to each one's own volume. Each supercell's energy follows our DFT code's search for lower electronic states, magnetic ones included. The reference is a perfect supercell of 256 atoms with the same length along the line. Forces are under 0.02 eV/Å, with the atoms over 11 Å across the line from the defect held, on a 1×1×2 k-mesh that is shifted by a quarter step. Half-shifted meshes of 2×2×6 and 3×3×7 in the two cells, run from the same moments with no new search, change PBEsol's binding by +0.00 eV, which is added to each method's value. They also decide between places within 0.08 eV.", "search": "At the core the learned potential PET-OMat made 47 relaxations, from unlike sites and from random leaps. DFT relaxed 6 structures: the lowest of those and some sites picked for their strain or bonding. The perfect crystal was searched likewise, with 1 in DFT.", "known_errors": "This kind of calculation narrowly missed its check against measurements. r²SCAN gave 9 of 13 bindings within a factor of 1.5 (median error 18%), while H in Al, N in Fe, O in Ta and Ag in Al were 36 to 70% too weak. Differences between like cases had 13 of 16 signs right, but a median error of 53%, where 50% was allowed. That covers only the hosts Al, Fe, Ni, Cu, Ag, Ta and W. In a test with embedded-atom potentials, this cell bound a vacancy 35% more strongly in Mg and 9% more strongly in Zr than a cell over twice as wide. In 5 DFT repeats, a line at least half as long again changed the binding by 0.015 eV (3%) on average. In 11 random cases, a search twice as wide and from another seed changed none by over 0.03 eV (3%). On nine bindings in Al, Cu, Mo and W, eight of them in smaller cells, r²SCAN in VASP differed by 0.012 eV (2%) on average, and by at most 0.035 eV (9%). On 27 in Al, Nb and Ta it differed by 0.029 eV (4%) on average, and most for Fe, whose moments differed too: by 0.12 eV (14%) in Ta, and by 0.23 eV in Nb, where our DFT code found no binding. In 58 tests of r²SCAN, PBEsol and RPBE on small cells, these settings gave forces within 0.5% of those at 600 eV with the default cores.", "binding_energy_eV": {"PBEsol": 0.41, "r²SCAN": 0.42, "RPBE": 0.36}, "agreement": "All find attraction. They span 0.06 eV, or 15% of their mean size.", "by_place": {"about": "PBEsol's binding at each unlike place that it relaxed, on the relaxations' mesh, plus the finer meshes' change of the best place's binding. So the other rows can be 0.1 eV off.", "columns": ["x from the core's middle (Å)", "y", "the clean site's volume (% over the crystal's)", "nearest atoms", "binding (eV)"], "rows": [[-1.0, -0.4, -0.6, "11 Ru at 2.43–2.89 Å", 0.41], [-2.2, -0.4, -2.1, "11 Ru at 2.44–2.80 Å", 0.34], [-3.5, -0.4, -2.5, "11 Ru at 2.43–2.74 Å", 0.31], [3.3, 1.8, 12.0, "12 Ru at 2.56–3.16 Å", 0.2], [-2.3, -2.6, -5.0, "12 Ru at 2.53–2.68 Å", 0.09], [8.3, -10.9, -0.2, "12 Ru at 2.61–2.68 Å", 0.02, "between the dislocations"]]}, "structures_in_PBEsol": {"about": "Of the main states. Atoms are given in Å from the guest, with z along the line, and at the core y normal to (0001). The crystal's nearest neighbours are 2.66 Å apart. A Löwdin charge depends on its basis, and suits only a comparison of the two places.", "clean_core": {"atoms_unlike_the_crystal's_by_common_neighbour_analysis_in_4.66_ang_of_line": {"fcc": 4, "other": 10}}, "at_the_core": {"ang_from_the_core's_middle": 1.1, "side": "the extra half-plane's (compressed)", "clean_site's_Voronoi_volume_percent_over_the_crystal's": -0.6, "nearest_atoms": "11 Ru at 2.43–2.89 Å", "ang_off_its_site": 0.1, "host_atoms_that_moved_over_0.3_bonds": 0, "Lowdin_charge_e": 0.33, "moment_added_to_the_cell_muB": 0.0, "atoms": ["V 0.00 0.00 0.00", "Ru -2.43 -0.05 0.14", "Ru 2.43 -0.12 0.05", "Ru -0.09 2.14 1.19", "Ru -1.21 -0.11 -2.26", "Ru 1.23 -0.05 -2.30", "Ru -0.03 -2.22 -1.40", "Ru 1.24 -0.08 2.36", "Ru 1.24 -2.25 0.91", "Ru -1.23 -0.15 2.43", "Ru -1.30 -2.23 0.93", "Ru 1.52 2.19 -1.11", "Ru -1.86 2.15 -1.23", "Ru -2.60 -2.16 -1.38", "Ru 2.53 -2.24 -1.41", "Ru 2.71 2.15 1.25", "Ru -0.02 -2.23 3.24"]}, "in_the_perfect_crystal": {"nearest_atoms": "12 Ru at 2.62–2.69 Å", "ang_off_its_site": 0.0, "host_atoms_that_moved_over_0.3_bonds": 0, "Lowdin_charge_e": 0.35, "moment_added_to_the_cell_muB": 0.0, "atoms": ["V 0.00 0.00 0.00", "Ru 0.00 -2.12 1.54", "Ru 0.00 2.12 1.54", "Ru -1.34 -2.12 -0.78", "Ru 1.34 -2.12 -0.78", "Ru -1.34 2.12 -0.78", "Ru 1.34 2.12 -0.78", "Ru -1.35 0.00 2.32", "Ru -2.68 0.00 0.01", "Ru -1.34 0.00 -2.33", "Ru 1.35 0.00 2.32", "Ru 1.34 0.00 -2.33", "Ru 2.69 0.00 0.01", "Ru -2.69 -2.12 1.55", "Ru 2.69 -2.12 1.55", "Ru -2.69 2.12 1.55", "Ru 2.69 2.12 1.55", "Ru 0.00 -2.12 -3.11", "Ru 0.00 2.12 -3.11"]}}, "run_times": ["PBEsol relaxation of the host alone in the dipole's cell, with a search for lower electronic states, in our DFT code (744 atoms): 293 s on one H200.", "a search of a defect's sites and shapes, with the learned potential PET-OMat, 2 runs (256 to 744 atoms): 66 to 112 s each on 16 vCPUs (AMD EPYC).", "PBEsol relaxation of the defect in the dipole's cell, with a search for lower electronic states, in our DFT code, 6 runs (744 atoms): 219 to 252 s each on one H100.", "PBEsol single point of the host alone in the dipole's cell, on a finer mesh, in our DFT code, 2 runs (744 atoms): 91 to 172 s each on one H200.", "PBEsol single point of the defect in the dipole's cell, on a finer mesh, in our DFT code, which lacked memory, which ended unfinished, 2 runs: 761 to 1,274 s each on 32 vCPUs (AMD EPYC, Intel Xeon).", "PBEsol single point of the defect in the dipole's cell, on a finer mesh, in our DFT code, 2 runs (744 atoms): 177 to 178 s each on one H100.", "r²SCAN single point of the defect in the dipole's cell, with a search for lower electronic states, in our DFT code (744 atoms): 363 s on one H100.", "r²SCAN single point of the host alone in the dipole's cell, with a search for lower electronic states, in our DFT code (744 atoms): 313 s on one H200.", "RPBE single point of the defect in the dipole's cell, with a search for lower electronic states, in our DFT code (744 atoms): 212 s on one H100.", "RPBE single point of the host alone in the dipole's cell, with a search for lower electronic states, in our DFT code (744 atoms): 185 s on one H200.", "PBEsol relaxation of the host alone in the perfect supercell, with a search for lower electronic states, in our DFT code (256 atoms): 671 s on 16 vCPUs (AMD EPYC).", "PBEsol relaxation of the defect in the perfect supercell, with a search for lower electronic states, in our DFT code (256 atoms): 28 s on one H100.", "PBEsol single point of the host alone in the perfect supercell, on a finer mesh, in our DFT code (256 atoms): 28 s on one H200.", "PBEsol single point of the defect in the perfect supercell, on a finer mesh, in our DFT code (256 atoms): 30 s on one H100.", "r²SCAN single point of the defect in the perfect supercell, with a search for lower electronic states, in our DFT code (256 atoms): 39 s on one H100.", "r²SCAN single point of the host alone in the perfect supercell, with a search for lower electronic states, in our DFT code (256 atoms): 1,040 s on 16 vCPUs (AMD EPYC).", "RPBE single point of the defect in the perfect supercell, with a search for lower electronic states, in our DFT code (256 atoms): 25 s on one H100.", "RPBE single point of the host alone in the perfect supercell, with a search for lower electronic states, in our DFT code (256 atoms): 582 s on 16 vCPUs (AMD EPYC)."]}